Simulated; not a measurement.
{"formula": "FrRuF6", "space_group": "R-3m", "property": "Bader charges", "method": {"name": "r²SCAN, with Bader's analysis of the density", "program": "our DFT code", "known_error": "In our tests on over 100 crystals, our DFT code's and VASP's mean charges of an element differed by 0.01 e in the median, and by about 0.3 e at most, in perchlorates, where our DFT code's match a calculation with all the electrons."}, "notes": ["A Bader charge is not an oxidation state: in a salt it's usually smaller, and in an alloy it also counts how the atoms share the space.", "Our own script averages the atoms' charges, and gives any maximum of the density on a bond between two like atoms of a non-metal or metalloid to those atoms.", "The values leave out spin–orbit coupling.", "The remaining notes are on the crystal's structure and ground state.", "Nearly all the compounds of Fr from which the hull is built are copies of like elements' compounds, so a missing competing phase is likelier than usual.", "With spin–orbit coupling a gap in r²SCAN is usually too narrow, so it needn't be nearer the real one than the gap without.", "The magnetic orders were compared without spin–orbit coupling, which is strong on Ru, and can change which is lowest.", "r²SCAN can choose the wrong magnetic order, or give one to a crystal that really has none."], "caution": "The crystal's structure or ground state is in some doubt; see the notes after the results.", "values": {"mean_charges_e": {"Fr": 0.99, "Ru": 2.54, "F": -0.59}, "mean_basin_volumes_Å3": {"Fr": 40.3, "Ru": 9.3, "F": 17.1}}, "structure": {"cell": {"a": 8.12, "c": 8.151}, "sites": [["Fr", "3a", 0, 0, 0], ["Ru", "3b", 0, 0, 0.5], ["F", "18h", 0.1077, 0.8923, 0.6343]], "relaxed_in": "r²SCAN", "starting_structure": "a guess, made by putting other elements into another crystal's structure, with its cell estimated from like compounds, by learned potentials and a fit to DFT's volumes"}, "ground_state": {"method": "r²SCAN", "program": "our DFT code", "energy_above_hull_meV_per_atom": 0, "magnetic_order": "antiferromagnetic"}, "notes_on_the_results": {"notes": ["The remaining notes are on the crystal's structure and ground state.", "Without a U, the gap in r²SCAN of a compound with moments on an open d shell can be several times too narrow."]}, "run_times": {"this_property": ["Our DFT code, r²SCAN single point with Bader charges (16 atoms, 175 k-points, spin-polarised): 18 s on 16 vCPUs (Intel Xeon)."]}}